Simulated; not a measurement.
{"formula": "YPd6O8", "space_group": "Fm-3m", "property": "a calculation that gave no result", "of": {"calculation": "magnetocrystalline anisotropy", "settings": {"functional": "r2SCAN", "self-consistent": false}}, "method": {"name": "magnetocrystalline anisotropy, for the crystal as relaxed in r²SCAN", "program": "dft"}, "notes": ["The remaining notes are on the crystal's structure and ground state.", "Without a U, r²SCAN can turn an insulating oxide or halide with moments into a metal.", "r²SCAN can give a metal moments that are too large, or that the real one lacks, and can choose the wrong order."], "caution": "The crystal's structure or ground state is in some doubt; see the notes after the results.", "structure": {"cell": {"a": 9.589}, "sites": [["Y", "4a", 0, 0, 0], ["Pd", "24d", 0, 0.25, 0.25], ["O", "32f", 0.1411, 0.1411, 0.1411]], "relaxed_in": "r²SCAN", "starting_structure": "a guess, made by putting other elements into another crystal's structure, and relaxing or resizing it with learned potentials"}, "ground_state": {"method": "r²SCAN", "program": "dft", "energy_above_hull_meV_per_atom": 12, "magnetic_order": "ferromagnetic", "kind_of_order_is_decided_in_this_method": false}, "notes_on_the_results": {"notes": ["No orbital moments are given, since in r²SCAN the moments shrink to 0.01 μB or less, from 0.07 in the ground state. By its cubic symmetry the crystal has no anisotropy of second order.", "The remaining notes are on the crystal's structure and ground state.", "The magnetic order is undecided, since the lowest states are too close to rank with confidence.", "The ground state's Fermi level lies about 0.2 eV below a gap of about 1.3 eV, with 1 hole between them for every 15 atoms."]}, "run_times": {"this_calculation": ["r²SCAN single point with force-theorem magnetic anisotropy, 2 runs (15 atoms, 6×6×6 k-mesh, spin-polarised): 81 to 88 s each on 4 vCPUs (AMD EPYC)."]}}